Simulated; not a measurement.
{"film": "amorphous In–Ga–Mg oxide (In:Ga:Mg = 1:1:1)", "defect": "an oxygen vacancy", "series": "Oxygen vacancies in amorphous In–Ga–Mg oxide (In:Ga:Mg = 1:1:1), from site to site", "method": "Plane-wave PAW DFT in our DFT code, at the one k-point (¼, ¼, ¼) and at the film's own fixed lattice. r²SCAN found the structures, with the middle of a smooth cutoff at 330 eV in the searches and then at 540 eV. HSE06, DD-PBE0 and HISS are single points at those structures, at 510 eV. DD-PBE0 has 1/ε∞ = 0.3 of exact exchange, by the film's calculated ε∞, and HISS is a double range-separated hybrid. An even number of electrons was relaxed without spin, and then tested for a lower magnetic state in r²SCAN, but in the hybrids only at saddles with a narrow gap. \"HSE06, relaxed\" is no single point, but has each structure converged again in HSE06. At each charge DFT relaxed starting structures about the site, and for a full shell that stayed there a learned potential proposed more. The lowest form at the site was taken, which needn't be the lowest in the cell. Where hops were searched, it then settled, step by step, into any lower minimum that it reaches with its electrons kept, either over less than 0.2 eV or, if that minimum is no hop away, by a way no higher than its lowest hop. Values are for the settled form unless they say otherwise. A vacancy lies at that O site of the perfect film which is left over when all O are matched to those by the least movement, so it can move while trapped electrons stay on some of the same metals. An ionised one often settles at another site, and its main level then includes that move. Annealing, which wasn't done, would let an ionised one find lower sites and the glass close up further about it, and so raise its levels. Where no other start held two electrons, some moved metals or an O by 1 to 3 Å to make room for them, and how fast such a form arises is unknown. A hop moves an O or H by over 1.5 Å to another site, or changes what an H is bonded to. It keeps any trapped electrons at every minimum and saddle on its way, and in r²SCAN has a barrier back of at least 0.15 eV. Its barrier is r²SCAN's highest saddle over the start, with no zero-point energy or correction for images. Where it has several, those within 0.1 eV of that one were tested too, and some lower ones, as where its prefactor is large. Its rate adds the waiting time over any of them that lengthens the wait by a quarter or more in some method. An untested one may still be the slowest. A rate is along that one way, and counts no time in any minimum but the start. A hop's end may fall further. A single hop may be undone, so these aren't the activation energies of diffusion. Climbing-image nudged elastic bands (NEBs) ran towards the likeliest neighbouring minima. A saddle was sought at each hump, and any that converged was relaxed down both sides, until saddles, or NEBs with no hump, joined the two ends, or a few rounds had run. The lowest hops found are given, with each sort of end in turn. Rates are from harmonic transition-state theory with quantum modes and no thermal expansion, times Skodje and Truhlar's tunnelling factor for a parabolic barrier. A prefactor is one saddle's rate divided by exp(−barrier/kT), so it includes the zero-point energy, which the barrier leaves out. Every method's rate has r²SCAN's prefactor, in which any other mode within 15 cm⁻¹ of zero counts as 15. The modes are the whole cell's, at the lower cutoff. Structures and charges are r²SCAN's. A metal counts as bonded to O and to H within 2.65 and 2.45 Å for In, 2.35 and 2.2 Å for Ga and 2.65 and 2.45 Å for Mg. A bond to O is broken or made if it passes that by 0.15 Å on both sides. Coordinates are in Å from the O, the vacant site, the H or the middle of two H.", "film's_making": "The film is modelled by 6 cubic and periodic cells of 154 atoms, with no surface and no hydrogen of their own. They're fully oxidised (In at +3, Ga at +3, Mg at +2), so no cation dopes them, and they have no carriers. A learned potential cooled each from a melt, at 30 K/ps from 1,900 to 700 K, at no pressure. Its cations began mixed at random, and cells so small can't show whether they would separate. r²SCAN relaxed the cells to zero pressure, though a cube keeps a shear stress, mostly of 1 to 2 GPa, and aged them: it put a vacancy (neutral, and +2) or a proton at each O, or a hydride beside each metal atom, relaxed, undid that and relaxed again, and kept forms that were over 0.04 eV lower with no O–O or metal–metal bond. A wider search can still find lower ones. A sputtered or ALD film isn't made so, and its structure may differ.", "known_errors": "A random sample of defects was repeated, across some tens of amorphous oxides of In or Sn with various other cations. At the same structures, 55 r²SCAN barriers differed in VASP by 0.04 eV (root mean square; 5% of their mean). Against the RPA at the same structures, 227 barriers differed by 14% of their mean in r²SCAN, 8% in HSE06, 7% in DD-PBE0 and 18% in HISS (root mean squares). On average r²SCAN's were 7% lower, and HISS's 7% higher. The following tests are of the same methods in amorphous In–Ga–Zn oxides, and not in this film. At 34 sites r²SCAN's search was repeated with twice the effort and another seed. Of their 50 lowest barriers, 37 stayed within 0.05 eV. The rest moved by a median of 24%, and three several-fold, mostly as the defect began in another form. At the full cutoff and with opposite finite differences, 12 hops' r²SCAN prefactors moved by 0.08 of a decade (root mean square; 20%), but the harmonic approximation itself wasn't tested. Converged again in cells eight times as large, in r²SCAN at the lower cutoff, 61 barriers moved by 0.10 eV (root mean square; 12% of their mean), and most where the defect rearranges the film widely. Nine more had saddles whose filled level lay over r²SCAN's conduction edge or within 0.3 eV of it, and at least four of those ionised. Even with their electrons kept at the defect, the nine fell by 25% on average (17% in HSE06 at those structures), and two by over 75%. ", "lab_check": "Nothing that this method gives for defects in this film has been checked against measurements. Against six measured amorphous oxides with Sn or Mg, HSE06's gaps were on average 31% too narrow, and HISS's and DD-PBE0's 12 and 15% off (root mean squares). What follows is of the same method in oxides of In, Ga and Zn alone. We found no measured barrier or rate that is known to be this defect's, so these values are unchecked. Models of films' anneals and transistors' drift that were built on like calculations have missed their tests against measurements.", "cell": {"atoms": "In22 Ga22 Mg22 O88", "side_Å": 12.51, "film's_density_g/cm³": 5.2}, "site": "cell 5, site 78 (In3Mg), an O that was chosen at random, apart from its cell's others", "charges": [{"charge": "+2", "start": {"vacant_O_site_in_the_perfect_film": {"its_metals_(and_how_many_O_each_has)": "Mg at 2.00 Å (5 O), In at 2.07 Å (6 O), In at 2.14 Å (6 O), In at 2.14 Å (6 O)", "Bader_charge_e": -1.36, "electron's_potential_energy_over_the_mean_at_O_eV": 0.04}}, "search": "12 relaxations at neighbouring places, 16 NEBs and 16 saddles", "hops": [{"hop": "the vacancy moves", "saddles_on_the_way": 1, "film's_change": {"furthest_move": "O by 1.72 Å", "move_over_0.5_Å": "2 O and 1 In", "bonds_broken": "2 In–O and 1 Ga–O", "bonds_made": "2 In–O"}, "saddle": {"its_unstable_mode_moves_most": "In", "moving_O's_metals": "Ga at 1.80 Å (4 O), In at 2.13 Å (6 O), In at 2.62 Å (6 O)", "atoms_within_3.5_Å_of_the_moving_O_xyz": "O 0.00 0.00 0.00; Ga 0.09 -0.95 -1.53; In -0.72 1.65 1.13; In 2.37 1.13 -0.02; O 0.84 2.57 -0.24; O 1.59 1.54 2.00; O 1.47 -2.19 -1.46; O -1.42 -2.09 -1.76; In -1.75 -2.58 0.28; O -0.83 -2.29 2.12; O -0.12 -0.35 -3.24; O -1.72 0.84 2.83", "imaginary_wavenumber_cm⁻¹": 86}, "end": {"metals_about_the_emptied_site": "InGaMg2"}, "end_over_the_start_eV": {"r²SCAN": -0.52, "HSE06": -0.57, "DD-PBE0": -0.63, "HISS": -0.74, "HSE06, relaxed": -0.55}, "barrier_eV": {"r²SCAN": 0.25, "HSE06": 0.25, "DD-PBE0": 0.25, "HISS": 0.24, "HSE06, relaxed": 0.24}, "barrier's_range_across_methods": {"eV": 0.01, "percent_of_their_mean": 5}, "zero-point_change_eV": -0.01, "rates": {"100 °C": {"prefactor_THz": 12.0, "log10_of_the_rate_per_second": {"r²SCAN": 9.7, "HSE06": 9.7, "DD-PBE0": 9.7, "HISS": 9.9, "HSE06, relaxed": 9.8}, "range_in_decades": 0.2}, "250 °C": {"prefactor_THz": 12.0, "log10_of_the_rate_per_second": {"r²SCAN": 10.7, "HSE06": 10.7, "DD-PBE0": 10.7, "HISS": 10.8, "HSE06, relaxed": 10.7}, "range_in_decades": 0.1}, "400 °C": {"prefactor_THz": 12.0, "log10_of_the_rate_per_second": {"r²SCAN": 11.2, "HSE06": 11.2, "DD-PBE0": 11.2, "HISS": 11.3, "HSE06, relaxed": 11.2}, "range_in_decades": 0.1}}}, {"hop": "the vacancy moves", "saddles_on_the_way": 2, "film's_change": {"furthest_move": "O by 2.63 Å", "move_over_0.5_Å": "8 O and 2 In", "bonds_broken": "5 In–O and 3 Mg–O", "bonds_made": "3 In–O and 2 Mg–O"}, "saddle": {"its_unstable_mode_moves_most": "O", "moving_O's_metals": "In at 1.96 Å (5 O), In at 1.99 Å (5 O), Mg at 2.02 Å (6 O)", "atoms_within_3.5_Å_of_the_moving_O_xyz": "O 0.00 0.00 0.00; In 0.18 0.89 -1.74; In 1.29 -0.45 1.45; Mg -1.67 -0.96 0.61; O -0.66 -0.49 2.38; O -2.21 1.45 0.08; O 2.71 -0.16 -0.23; O 0.76 -1.08 -2.60; In -0.83 2.75 1.02; O -2.47 -1.40 -1.20; Mg 2.11 -1.98 -1.33; O -0.38 3.04 -1.27; O -1.56 0.96 -2.84; Mg -1.14 -1.82 -2.64; O -1.33 -2.96 1.30", "imaginary_wavenumber_cm⁻¹": 123}, "end": {"metals_about_the_emptied_site": "In2Mg3"}, "end_over_the_start_eV": {"r²SCAN": -1.22, "HSE06": -1.42, "DD-PBE0": -1.53, "HISS": -1.73, "HSE06, relaxed": -1.4}, "barrier_eV": {"r²SCAN": 0.53, "HSE06": 0.39, "DD-PBE0": 0.31, "HISS": 0.16, "HSE06, relaxed": 0.41}, "barrier's_range_across_methods": {"eV": 0.37, "percent_of_their_mean": 103}, "zero-point_change_eV": 0.07, "other_saddles_that_slow_it": [{"over_r²SCAN's_highest_eV": {"r²SCAN": -0.21, "HSE06": -0.06, "DD-PBE0": 0.02, "HISS": 0.17}, "imaginary_wavenumber_cm⁻¹": 94, "zero-point_change_eV": -0.02, "prefactor_THz": {"100 °C": 29.0, "250 °C": 29.0, "400 °C": 29.0}}], "rates": {"100 °C": {"prefactor_THz": 0.35, "log10_of_the_rate_per_second": {"r²SCAN": 4.3, "HSE06": 6.3, "DD-PBE0": 7.3, "HISS": 8.9, "HSE06, relaxed": 6.1}, "range_in_decades": 4.5}, "250 °C": {"prefactor_THz": 0.52, "log10_of_the_rate_per_second": {"r²SCAN": 6.6, "HSE06": 8.0, "DD-PBE0": 8.7, "HISS": 9.9, "HSE06, relaxed": 7.8}, "range_in_decades": 3.3}, "400 °C": {"prefactor_THz": 0.61, "log10_of_the_rate_per_second": {"r²SCAN": 7.8, "HSE06": 8.9, "DD-PBE0": 9.4, "HISS": 10.4, "HSE06, relaxed": 8.7}, "range_in_decades": 2.6}}, "notes": ["Its rates count the other saddle given too, while the barrier and the prefactor beside them are those of r²SCAN's highest alone. A height over it is from single points at both saddles, as the search left them, with spin tested only at a narrow gap. Relaxed HSE06 takes HSE06's."]}, {"hop": "the vacancy moves", "saddles_on_the_way": 2, "film's_change": {"furthest_move": "O by 2.68 Å", "move_over_0.5_Å": "10 O, 3 Mg, 2 In and 2 Ga", "bonds_broken": "4 In–O, 2 Ga–O and 3 Mg–O", "bonds_made": "5 In–O, 1 Ga–O and 3 Mg–O"}, "saddle": {"its_unstable_mode_moves_most": "O", "moving_O's_metals": "Ga at 1.80 Å (4 O), Mg at 1.90 Å (4 O)", "atoms_within_3.5_Å_of_the_moving_O_xyz": "O 0.00 0.00 0.00; Ga 0.56 -0.47 1.65; Mg 0.83 -0.79 -1.51; O -2.32 -0.24 1.53; O -0.16 -2.19 1.84; O -2.03 1.97 -0.69; Ga -0.78 2.86 0.28; In -1.11 -2.77 0.10; O 2.38 -0.96 1.68; In -3.11 0.19 -0.37; O 1.00 0.42 -3.03; O 0.41 -2.79 -1.60; O 2.64 -1.44 -1.35; O 0.82 0.42 3.29", "imaginary_wavenumber_cm⁻¹": 106}, "end": {"metals_about_the_emptied_site": "Ga2Mg"}, "end_over_the_start_eV": {"r²SCAN": -0.92, "HSE06": -0.95, "DD-PBE0": -1.02, "HISS": -1.15, "HSE06, relaxed": -0.92}, "barrier_eV": {"r²SCAN": 0.56, "HSE06": 0.49, "DD-PBE0": 0.45, "HISS": 0.4, "HSE06, relaxed": 0.5}, "barrier's_range_across_methods": {"eV": 0.17, "percent_of_their_mean": 34}, "zero-point_change_eV": 0.05, "rates": {"100 °C": {"prefactor_THz": 1.6, "log10_of_the_rate_per_second": {"r²SCAN": 4.6, "HSE06": 5.6, "DD-PBE0": 6.2, "HISS": 6.8, "HSE06, relaxed": 5.5}, "range_in_decades": 2.2}, "250 °C": {"prefactor_THz": 2.1, "log10_of_the_rate_per_second": {"r²SCAN": 6.9, "HSE06": 7.6, "DD-PBE0": 8.0, "HISS": 8.5, "HSE06, relaxed": 7.5}, "range_in_decades": 1.6}, "400 °C": {"prefactor_THz": 2.4, "log10_of_the_rate_per_second": {"r²SCAN": 8.2, "HSE06": 8.7, "DD-PBE0": 9.0, "HISS": 9.4, "HSE06, relaxed": 8.6}, "range_in_decades": 1.2}}}]}, {"charge": "0", "start": {"vacant_O_site_in_the_perfect_film": {"its_metals_(and_how_many_O_each_has)": "Mg at 2.00 Å (5 O), In at 2.07 Å (6 O), In at 2.14 Å (6 O), In at 2.14 Å (6 O)", "Bader_charge_e": -1.36, "electron's_potential_energy_over_the_mean_at_O_eV": 0.04}, "trapped_electrons": {"of_the_highest_filled_level": "In with 5 O has 19% (and gains 0.74 e), In with 5 O has 9% (and gains 0.29 e), In with 5 O has 8% (and gains 0.21 e)", "closest_of_those_metals": "In–In at 2.87 Å, against 3.12 in the perfect film"}}, "search": "13 relaxations at neighbouring places, 9 NEBs and 10 saddles", "ionising": "It can give electrons to the conduction band. In r²SCAN the lowest such way found has its top 1.13 eV over the start. That is only an upper bound, and has no rate, since the band lies well over its true edge at this k-point. That way is lower than any hop that was found at this charge, so in r²SCAN it would probably ionise first.", "hops": [{"hop": "the vacancy moves", "saddles_on_the_way": 1, "film's_change": {"furthest_move": "O by 2.95 Å", "move_over_0.5_Å": "3 O and 1 Ga", "bonds_broken": "3 In–O and 2 Ga–O", "bonds_made": "3 In–O, 2 Ga–O and 2 Mg–O"}, "saddle": {"its_unstable_mode_moves_most": "O", "moving_O's_metals": "Ga at 1.93 Å (5 O), Mg at 1.94 Å (5 O), In at 2.02 Å (5 O)", "atoms_within_3.5_Å_of_the_moving_O_xyz": "O 0.00 0.00 0.00; Ga 0.61 1.00 1.53; Mg 1.31 0.76 -1.22; In -0.58 -1.90 -0.38; O -1.34 1.13 1.80; O 1.20 2.29 0.29; In -2.34 1.32 -0.36; O 0.87 -1.68 -2.02; O 2.09 -0.43 1.81; O -2.42 -1.74 0.76; In -1.63 -0.32 -2.76; O 3.06 -0.17 -1.26; Ga 1.48 -2.26 2.04; O 0.20 -3.22 1.05", "imaginary_wavenumber_cm⁻¹": 167}, "end": {"trapped_electrons": {"of_the_highest_filled_level": "In with 3 O has 40% (and gains 1.01 e), In with 4 O has 5% (and gains 0.14 e)", "closest_of_those_metals": "In–In at 3.55 Å, against 3.82 in the perfect film"}, "metals_about_the_emptied_site": "In2Ga"}, "end_over_the_start_eV": {"r²SCAN": -1.2, "HSE06": -1.1, "DD-PBE0": -1.1, "HISS": -1.14, "HSE06, relaxed": -1.1}, "barrier_eV": {"r²SCAN": 1.74, "HSE06": 2.08, "DD-PBE0": 2.31, "HISS": 2.65}, "barrier's_range_across_methods": {"eV": 0.91, "percent_of_their_mean": 42}, "zero-point_change_eV": -0.1, "rates": {"100 °C": {"prefactor_THz": 790.0, "log10_of_the_rate_per_second": {"DD-PBE0": -16.3, "HISS": -20.9}, "range_in_decades": 4.6}, "250 °C": {"prefactor_THz": 540.0, "log10_of_the_rate_per_second": {"DD-PBE0": -7.5, "HISS": -10.8}, "range_in_decades": 3.3}, "400 °C": {"prefactor_THz": 450.0, "log10_of_the_rate_per_second": {"DD-PBE0": -2.6, "HISS": -5.2}, "range_in_decades": 2.6}}, "notes": ["At the saddle, in r²SCAN and HSE06, the highest filled level lies over the conduction edge or within 0.3 eV of it, so in a larger cell the band may take its electrons.", "At the saddle, relaxing in HSE06 led to another structure, with a move of 0.7 Å, so that has no value."]}], "notes": ["The search went on past any minimum in which its electrons stayed on the same two metals, or in the same lone pair of a Sn, Sb or Ge, and counted that as its own site."]}], "note_on_the_runs": "A run of rough relaxations has up to four, with the time of all and the steps of the longest.", "run_times": ["rough r²SCAN relaxations of a search, in our DFT code, 7 runs (153 atoms): 175 to 1,086 s each on 4 vCPUs (Intel Xeon).", "rough r²SCAN bands, with their saddles and descents, in our DFT code, 25 runs (153 atoms): 167 to 1,247 s each on 4 vCPUs (AMD EPYC, Intel Xeon).", "r²SCAN saddle search and single point, in our DFT code, 5 runs (153 atoms): 191 to 788 s each on 8 vCPUs (AMD EPYC, Intel Xeon).", "single points in HSE06, DD-PBE0, HISS, with the search for lower states, in our DFT code, 8 runs (153 atoms): 41 to 131 s each on one H100.", "HSE06 saddle search and single point, in our DFT code, 4 runs (153 atoms): 27 to 89 s each on one H100.", "r²SCAN relaxation and single point, in our DFT code, 4 runs (153 atoms): 148 to 535 s each on 8 vCPUs (AMD EPYC, Intel Xeon).", "HSE06 relaxation and single point, in our DFT code, 4 runs (153 atoms): 25 to 35 s each on one H100.", "the whole cell's rough r²SCAN force constants, by finite differences, in our DFT code, 7 runs (153 atoms): 154 to 270 s each on one H100.", "single points in r²SCAN, HSE06, DD-PBE0, HISS, with the search for lower states, in our DFT code, 3 runs (153 atoms): 40 to 47 s each on one H100."]}